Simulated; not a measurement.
{"formula": "La5Pd6In11", "space_group": "Cmmm", "property": "Bader charges", "method": {"name": "r²SCAN, with Bader's analysis of the density", "program": "our DFT code", "known_error": "In our tests on over 100 crystals, our DFT code's and VASP's mean charges of an element differed by 0.01 e in the median, and by about 0.3 e at most, in perchlorates, where our DFT code's match a calculation with all the electrons."}, "notes": ["Sites are numbered by element in the order of the structure's list, and are given only where an element's atoms differ by 0.05 e or more.", "A Bader charge is not an oxidation state: in a salt it's usually smaller, and in an alloy it also counts how the atoms share the space.", "Our own script averages the atoms' charges, and gives any maximum of the density on a bond between two like atoms of a non-metal or metalloid to those atoms.", "Electrons between the atoms, as in an electride, count as an atom's unless the density has a maximum there."], "structure": {"cell": {"a": 15.041, "b": 15.092, "c": 4.575}, "sites": [["La", "2a", 0, 0, 0], ["La", "8q", 0.1388, 0.3279, 0.5], ["Pd", "4i", 0, 0.4033, 0], ["Pd", "8q", 0.0907, 0.1388, 0.5], ["In", "2c", 0.5, 0, 0.5], ["In", "4g", 0.3359, 0, 0], ["In", "4h", 0.2026, 0, 0.5], ["In", "4i", 0, 0.2216, 0], ["In", "8p", 0.1955, 0.1559, 0]], "relaxed_in": "r²SCAN", "starting_structure": "a guess, made by putting other elements into another crystal's structure, and relaxing or resizing it with learned potentials"}, "values": {"mean_charges_e": {"La": 1.46, "Pd": -1.0, "In": -0.12}, "charges_of_unlike_sites_e": {"La1": 1.62, "La2": 1.43, "Pd1": -1.04, "Pd2": -0.97, "In1": 0.04, "In2": -0.24, "In3": -0.02, "In4": 0.04, "In5": -0.23}, "mean_basin_volumes_Å3": {"La": 23.5, "Pd": 22.8, "In": 24.1}}, "ground_state": {"method": "r²SCAN", "program": "our DFT code", "energy_above_hull_meV_per_atom": 0, "magnetic_order": "none"}, "run_times": {"this_property": ["Our DFT code, r²SCAN single point with Bader charges (22 atoms, 192 k-points): 58 s on 16 vCPUs (Intel Xeon)."]}}